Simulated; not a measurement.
{"property": "segregation of a dopant, solute or vacancy to a planar fault", "host": "Ge", "host_structure": "hexagonal-diamond", "fault": "I3 (T2) stacking fault on (0 0 0 1)", "guest": "N on a site of Ge, at a charge of +1", "series": ["Guests on sites of Ge at the I3 (T2) stacking fault on (0 0 0 1) in hexagonal-diamond Ge"], "definition": "A segregation energy is that of the cell with the guest at a site, less that with it at the reference, 11.9 Å from the fault's middle. A negative one means that the fault binds the guest. The cell has a uniform background of opposite charge, and no free carriers. The record is for this charge alone, which needn't be the stable one.", "method": "r²SCAN in VASP 6.6.1, with plane waves and PAW, in a fixed periodic cell of 192 sites, in which the faults lie 26 Å apart and the guest 13.9 Å from its images. The learned potential PET-MAD, which knows no charge, relaxed 24 starts, with the guest or its neighbours pushed off each site. r²SCAN relaxed every atom, from each ideal site, shaken and without symmetry. It took the PAW files Ge and N, and our own optimiser moved the atoms. Any Bader charges are critic2's, on VASP's grid, and any moments are within the PAW spheres. The plane waves had a cutoff of 500 eV, with Gaussian smearing of 0.01 eV, and energies are taken to zero width. The k-mesh was 2×2×1, shifted off Γ. Each final structure was run with and without spin, unless it had closed shells and a gap of over 0.4 eV, and the lower state kept. HSE06 and PBEsol repeated the main sites as single points on r²SCAN's structures, at 500 and 500 eV. The structures were scaled by 1.004 for PBEsol, which brings the pure host to that functional's own volume. HSE06 began from r²SCAN's spin, at the one k-point (¼, ¼, ¼) and with a coarser grid for the orbitals, and its energies add r²SCAN's change from those to its own mesh and grid. There is no spin–orbit coupling, and no vibration or temperature. Neighbours are listed out to 2.99 Å, or to 1.22 times the nearest one's distance if that is more. The clean fault's and the perfect crystal's values are from smaller cells, with their own meshes and cutoffs. VASP's warning BRMIX is harmless where it comes from starting a charged cell with neutral atoms' densities.", "known_errors": "No segregation energy has been checked against a measurement. Wider or longer cells moved ten guests' energies by 0.003 eV (3%) on average, and at most by 0.019. A search with about three times the starts, and harder shakes, changed one of 32 cases drawn at random by over 0.01 eV: an interstitial H, by 0.08. None of those guests had a lone pair. Any checks and tests that are quoted were made in another program, our DFT code, on like cells. On 33 cases in semiconductors, the two programs' segregation energies differed on average by 0.005 eV (2%) in r²SCAN and 0.004 (2%) in HSE06, and at most by 0.04 of 1.5 eV.", "doubts": ["Some of these results are doubtful; see the notes after them."], "segregation_energy_on_the_site_nearest_the_fault's_middle_eV": {"r2SCAN": -0.002, "HSE06": -0.001, "PBEsol": -0.009}, "agreement": "Every method is within 0.01 of zero.", "lowest_site_near_the_fault": {"height_ang": -4.52, "segregation_energy_eV": {"r2SCAN": -0.006, "HSE06": 0.001, "PBEsol": -0.002}}, "sites": [{"height_ang": -1.24, "segregation_energy_eV": {"r2SCAN": -0.002, "HSE06": -0.001, "PBEsol": -0.009}, "r2SCAN": {"without_the_guest": {"stacking": "hexagonal", "neighbours_ang": "3 Ge at 2.453, 1 Ge at 2.477"}, "neighbours_ang": "3 Ge at 2.122, 1 Ge at 2.176", "move_off_the_site_ang": 0.02, "bader_charge_e": -1.3, "gap_on_a_mesh_that_misses_the_band_edges_eV": 0.13}}, {"height_ang": -2.07, "segregation_energy_eV": {"r2SCAN": -0.002, "HSE06": 0.004, "PBEsol": -0.007}, "r2SCAN": {"without_the_guest": {"stacking": "cubic", "neighbours_ang": "4 Ge at 2.453"}, "neighbours_ang": "3 Ge at 2.128, 1 Ge at 2.132", "move_off_the_site_ang": 0.01, "bader_charge_e": -1.3, "gap_on_a_mesh_that_misses_the_band_edges_eV": 0.09}}, {"height_ang": -4.52, "segregation_energy_eV": {"r2SCAN": -0.006, "HSE06": 0.001, "PBEsol": -0.002}, "r2SCAN": {"without_the_guest": {"stacking": "cubic", "neighbours_ang": "4 Ge at 2.453"}, "neighbours_ang": "3 Ge at 2.128, 1 Ge at 2.134", "move_off_the_site_ang": 0.0, "bader_charge_e": -1.3, "gap_on_a_mesh_that_misses_the_band_edges_eV": 0.1}}, {"height_ang": -5.35, "segregation_energy_eV": {"r2SCAN": 0.018}, "r2SCAN": {"without_the_guest": {"stacking": "hexagonal", "neighbours_ang": "3 Ge at 2.453, 1 Ge at 2.474"}, "neighbours_ang": "3 Ge at 2.125, 1 Ge at 2.165", "move_off_the_site_ang": 0.01, "bader_charge_e": -1.3, "gap_on_a_mesh_that_misses_the_band_edges_eV": 0.13}}, {"height_ang": -11.12, "segregation_energy_eV": {"r2SCAN": 0.002}, "r2SCAN": {"without_the_guest": {"stacking": "hexagonal", "neighbours_ang": "3 Ge at 2.454, 1 Ge at 2.472"}, "neighbours_ang": "3 Ge at 2.120, 1 Ge at 2.168", "move_off_the_site_ang": 0.02, "bader_charge_e": -1.3, "gap_on_a_mesh_that_misses_the_band_edges_eV": 0.14}}, {"height_ang": 11.95, "role": "the reference", "stands_at_eV": 0.0, "r2SCAN": {"without_the_guest": {"stacking": "hexagonal", "neighbours_ang": "3 Ge at 2.454, 1 Ge at 2.472"}, "neighbours_ang": "3 Ge at 2.120, 1 Ge at 2.163", "move_off_the_site_ang": 0.02, "bader_charge_e": -1.3, "gap_on_a_mesh_that_misses_the_band_edges_eV": 0.14}}], "clean_fault_r2SCAN": {"energy_mJ_per_m2": -93.2, "expansion_along_the_normal_ang": -0.052, "volume_for_each_site_ang3": 22.84}, "perfect_crystal_r2SCAN": {"space_group": "P6_3/mmc (194)", "unstrained_cell_to_which_the_indices_refer": {"a_ang": 4.0, "b_ang": 4.0, "c_ang": 6.608, "alpha": 90.0, "beta": 90.0, "gamma": 120.0}, "bulk_modulus_at_fixed_shape_and_sites_GPa": 74, "unstrained_gap_on_its_own_denser_mesh_eV": 0.1}, "structures_r2SCAN": {"about": "The atoms are those nearest the guest, in Å from it, with z along the fault's normal.", "cell_ang": [[11.999, -6.927, 0.0], [0.0, 13.855, 0.0], [0.0, 0.0, 26.379]], "at_a_height_of_-1.24_ang": ["N 0.000 0.000 0.000", "Ge 1.733 -1.002 -0.701", "Ge -1.735 -1.002 -0.699", "Ge -0.001 2.003 -0.701", "Ge -0.001 -0.001 2.176", "Ge -1.933 -1.116 -3.195", "Ge -0.003 2.227 -3.198", "Ge 1.927 -1.116 -3.198", "Ge 3.904 0.035 0.042", "Ge 1.983 3.364 0.042", "Ge -1.987 3.363 0.042", "Ge -1.923 -3.401 0.043", "Ge 1.919 -3.403 0.043", "Ge -3.907 0.035 0.043", "Ge -1.980 -1.144 3.223", "Ge -0.001 2.285 3.224", "Ge 1.979 -1.144 3.224"], "at_the_reference": ["N 0.000 0.000 0.000", "Ge 1.728 0.998 -0.709", "Ge -0.001 -1.999 -0.709", "Ge -1.732 0.999 -0.710", "Ge 0.000 0.000 2.163", "Ge 1.916 3.401 0.034", "Ge 3.904 -0.040 0.034", "Ge -1.988 -3.361 0.035", "Ge 1.987 -3.362 0.034", "Ge -3.905 -0.040 0.035", "Ge -1.918 3.402 0.034", "Ge 1.933 1.116 -3.227", "Ge -0.001 -2.231 -3.228", "Ge -1.933 1.115 -3.228", "Ge 1.979 1.143 3.212", "Ge -0.002 -2.287 3.212", "Ge -1.982 1.143 3.212", "Ge 0.001 0.001 -4.202"]}, "notes_on_the_results": {"doubts": ["At some sites the cell has almost no gap, so a level is partly filled, and the guest needn't have the cell's charge."]}, "run_times": ["r²SCAN relaxation of the perfect crystal, in VASP (4 atoms): 275 s on 16 vCPUs (AMD EPYC).", "r²SCAN relaxation of a fault, with single points of it and of the perfect crystal, in VASP (16 atoms): 257 s on 32 vCPUs (AMD EPYC).", "a search of a guest's sites and forms on the learned potential PET-MAD (192 atoms): 96 s on 16 vCPUs (AMD EPYC).", "r²SCAN runs of the wide cell without a guest, in VASP, 2 runs (192 atoms): 871 to 2,757 s each on 32 vCPUs (AMD EPYC).", "r²SCAN relaxation and single point of a guest at one site, in VASP, 6 runs (192 atoms): 4,541 to 10,056 s each on 32 vCPUs (AMD EPYC).", "HSE06 single points on r²SCAN's structures, in VASP, 4 runs (192 atoms): 3,363 to 5,497 s each on 32 vCPUs (AMD EPYC, Intel Xeon).", "PBEsol search for the perfect crystal's volume, in VASP (4 atoms): 21 s on 16 vCPUs (AMD EPYC).", "PBEsol single points on r²SCAN's structures, in VASP, 4 runs (192 atoms): 2,149 to 4,087 s each on 32 vCPUs (AMD EPYC)."]}